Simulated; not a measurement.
{"material": "amorphous As₄₅Ge₁₄S₂₃.₄Te₁₇.₆", "family": "chalcogenide glasses", "design": {"Ge": 14, "As": 45, "Sb": 0, "Si": 0, "Ga": 0, "chalcogens": {"S": 57, "Te": 43}}, "nominal_atomic_percent": {"As": 45, "Ge": 14, "S": 23.37, "Te": 17.63}, "method": "One small cell of this glass, which a learned potential quenched from the melt. r²SCAN-D3 in the DFT code relaxed the atoms without spin, in a cell whose volume the potential had set, and HSE06 was run on the result. A gap lies between a cell's highest filled and lowest empty levels at Γ. The gap without tail states leaves about four orbitals per hundred atoms out of each band. The formation energy is from the elements' crystals, with no correction. The quench is many orders of magnitude faster than any real melt's, and the glass has no hydrogen or pores, so a deposited film may be denser or lighter. This composition may crystallise or unmix when it is really melted. In tests r²SCAN-D3 lowered the potential's resting cells by 20 to 75 meV/atom, so the potential's structures are approximate.", "check_against_measurements": "None of these values has been checked against measurements.", "atoms_in_the_cell": {"As": 36, "Ge": 11, "S": 18, "Te": 14}, "shows_crystalline_order": false, "formation_energy_ev_per_atom": 0.009, "r2scan_gap_ev": 0.706, "r2scan_gap_without_tail_states_ev": 1.204, "hse06_gap_ev": 1.046, "hse06_gap_without_tail_states_ev": 1.619, "relaxation": {"converged": true, "steps": 21, "energy_change_ev": -2.226, "largest_force_left_ev_per_angstrom": 0.022}, "structure_from_the_learned_potential": {"cubic_cell_side_angstrom": 13.176, "positions_angstrom": {"As": [[1.769, 10.296, 3.552], [7.375, 5.819, 1.247], [7.218, 3.326, 0.974], [8.36, 6.027, 12.153], [0.561, 7.298, 0.895], [10.361, 11.544, 8.292], [7.308, 10.437, 0.792], [12.983, 12.549, 8.77], [9.771, 10.736, 0.982], [11.679, 4.615, 1.439], [2.322, 12.224, 9.419], [2.056, 0.57, 11.378], [4.094, 6.134, 8.14], [3.894, 11.126, 2.43], [11.566, 11.393, 4.599], [3.554, 8.926, 8.195], [12.4, 0.831, 1.821], [4.539, 3.198, 6.162], [10.44, 5.817, 5.006], [12.758, 2.734, 0.226], [9.921, 8.308, 1.566], [3.402, 4.404, 4.321], [10.368, 7.61, 12.412], [0.742, 5.264, 2.321], [5.138, 9.726, 6.506], [5.932, 5.223, 6.698], [12.785, 0.703, 10.862], [12.143, 8.134, 2.638], [1.515, 9.128, 6.834], [12.692, 10.514, 2.522], [2.946, 3.898, 7.93], [1.853, 3.536, 0.86], [5.34, 5.987, 4.361], [12.21, 5.993, 12.606], [10.066, 6.406, 7.508], [1.919, 8.041, 4.568]], "Ge": [[10.276, 1.931, 4.333], [4.487, 4.838, 12.226], [1.626, 12.073, 13.117], [4.355, 8.199, 4.718], [8.772, 9.092, 5.37], [5.402, 0.446, 8.542], [7.382, 3.262, 7.832], [7.313, 11.939, 10.99], [12.652, 8.741, 8.729], [9.561, 11.762, 3.215], [7.587, 1.558, 6.018]], "S": [[3.21, 0.628, 8.059], [6.195, 2.294, 9.504], [5.033, 9.211, 2.822], [1.375, 0.089, 1.866], [10.627, 9.637, 9.435], [5.386, 2.882, 12.865], [8.648, 7.082, 4.336], [2.24, 4.607, 12.066], [5.345, 11.891, 9.941], [7.837, 10.844, 4.303], [9.773, 0.863, 6.224], [10.995, 9.435, 5.651], [3.293, 10.613, 0.302], [9.238, 3.96, 4.434], [12.482, 1.897, 3.851], [12.21, 6.538, 8.238], [6.551, 12.858, 6.822], [9.14, 0.772, 2.762]], "Te": [[9.384, 0.046, 10.053], [13.005, 1.543, 7.327], [1.833, 11.549, 5.812], [7.318, 8.695, 7.53], [7.55, 9.416, 11.564], [9.687, 4.101, 8.688], [1.113, 8.842, 10.82], [5.665, 6.06, 10.232], [1.523, 5.061, 6.033], [9.08, 3.495, 12.26], [13.104, 3.016, 9.63], [6.778, 12.925, 0.154], [12.748, 10.672, 12.21], [4.874, 6.56, 0.943]]}}, "structure_relaxed_by_dft": {"cubic_cell_side_angstrom": 13.176, "positions_angstrom": {"As": [[1.796, 10.209, 3.743], [7.657, 5.619, 1.225], [7.198, 3.185, 0.881], [8.559, 5.803, 12.088], [0.608, 7.374, 0.982], [10.748, 11.515, 8.462], [7.316, 10.368, 0.751], [13.049, 12.758, 9.099], [9.784, 10.72, 0.7], [11.795, 4.581, 1.545], [2.467, 12.324, 9.509], [2.291, 0.6, 11.505], [3.925, 6.655, 8.012], [3.947, 11.004, 2.662], [11.565, 11.325, 4.617], [3.277, 9.038, 8.331], [12.672, 0.844, 1.76], [4.163, 3.543, 6.891], [10.486, 5.792, 4.859], [13.047, 2.862, 0.317], [9.932, 8.353, 1.442], [3.274, 4.226, 4.641], [10.41, 7.499, 12.349], [0.877, 5.317, 2.369], [4.849, 9.74, 6.523], [6.007, 5.213, 6.785], [12.948, 0.644, 11.382], [12.092, 8.117, 2.683], [1.312, 8.88, 6.794], [12.77, 10.483, 2.601], [2.385, 4.747, 8.266], [2.147, 3.76, 0.867], [5.306, 5.681, 4.381], [12.308, 6.016, 12.731], [10.056, 6.36, 7.363], [1.921, 7.877, 4.531]], "Ge": [[10.373, 1.76, 4.25], [4.67, 5.064, 12.103], [1.888, 12.001, 13.141], [4.352, 7.949, 4.868], [8.672, 9.105, 5.326], [5.349, 0.545, 8.214], [7.409, 3.14, 7.141], [7.291, 11.902, 10.854], [12.484, 8.819, 8.789], [9.702, 11.646, 2.998], [7.387, 1.444, 5.26]], "S": [[3.086, 0.851, 8.159], [6.366, 2.324, 9.047], [5.05, 9.079, 2.993], [1.65, 0.096, 1.859], [10.497, 9.728, 9.74], [5.508, 3.01, 12.563], [8.551, 6.998, 4.403], [2.427, 4.856, 12.043], [5.369, 11.976, 9.658], [7.875, 10.751, 4.019], [9.578, 0.673, 5.973], [10.864, 9.451, 5.721], [3.404, 10.435, 0.53], [9.326, 3.843, 4.369], [12.619, 1.72, 3.931], [12.045, 6.506, 8.437], [6.043, 13.024, 6.256], [9.471, 0.684, 2.456]], "Te": [[9.332, 0.041, 9.827], [12.751, 1.79, 7.818], [1.611, 11.412, 6.022], [7.209, 9.06, 7.514], [7.162, 9.39, 11.483], [9.521, 4.051, 8.434], [0.916, 8.471, 11.016], [5.67, 6.01, 9.855], [1.234, 5.316, 5.931], [9.373, 3.317, 12.536], [12.686, 3.055, 10.435], [6.736, 12.848, 0.032], [12.927, 10.678, 12.209], [5.256, 6.546, 0.955]]}}, "run_times": ["a learned potential's quench at 0.5 K/ps in LAMMPS, 4 melts to a run, 4 runs (399 to 401 atoms): 7,708 to 8,083 s each on 4 vCPUs (AMD EPYC).", "a learned potential's quench of 6 small cells in LAMMPS (80 atoms): 286 s on 4 vCPUs (AMD EPYC).", "r²SCAN-D3 relaxation, 6 runs (79 to 81 atoms): 65 to 257 s each on 16 vCPUs (AMD EPYC, Intel Xeon).", "r²SCAN-D3 single point, 6 runs (79 to 81 atoms): 8 to 16 s each on 16 vCPUs (AMD EPYC, Intel Xeon).", "HSE06 single point, 6 runs (79 to 81 atoms): 23 to 39 s each on 16 vCPUs (AMD EPYC)."]}